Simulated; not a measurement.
{"series": "Paramagnetic pairs with B on a site of Mg in rock-salt MgO, at the charge -1", "what_changes": "its partner (a small v is a vacancy)", "about": "These values are gathered from the members' own records, and the series may have further members that aren't given here. A pair of members is compared in the methods that have both. The methods disagree on it if two put it in opposite orders, each by more than any stated margin, and it's otherwise too close to tell if one is within that margin. Signs are counted likewise. A percentage is null where the mean size is within the margin. Agreement between methods doesn't show that they're right.", "quantities": [{"quantity": "the principal hyperfine coupling of ²⁵Mg, for the shell and along the axis where it's largest in HSE06, in MHz", "methods_and_checks": ["These are calculated by DFT in VASP, in HSE06, a dielectric-dependent PBE0, r²SCAN and PBEsol, all at HSE06's static structure, with no spin–orbit coupling. Even in the hybrids, a small isotropic part can be off by tens of per cent or more for that reason, as each record's tests on radicals show. Each cell has one k-point. For the same spin density a coupling goes as 1/S. Against measured couplings, HSE06's median error in size was 7% for nuclei other than transition-metal guests' own, which passed our check, and 39% for those, which missed it: d³ and d⁵ ions were too small, and the d⁷ and d⁸ ions of Co, Ni and Cu too large."], "members": [{"member": "B_Mg, S = 1/2", "HSE06": -6.04, "DD-PBE0": -5.69, "r²SCAN": -6.41, "PBEsol": -7.54}, {"member": "F_O, S = 1/2", "HSE06": -54.5, "DD-PBE0": -54.0, "r²SCAN": -53.0, "PBEsol": -51.3}, {"member": "Li_Mg, S = 1/2", "HSE06": -4.1, "DD-PBE0": -3.46, "r²SCAN": -4.24, "PBEsol": -7.03}, {"member": "N_O, S = 1/2", "note": "never the lowest charge", "HSE06": -6.11, "DD-PBE0": -5.45, "r²SCAN": -6.08, "PBEsol": -9.24}, {"member": "Na_Mg, S = 1/2", "HSE06": -4.59, "DD-PBE0": -3.88, "r²SCAN": -4.71, "PBEsol": -7.62}, {"member": "Sc_Mg, S = 1/2", "HSE06": -7.02, "DD-PBE0": -7.43, "r²SCAN": -6.07, "PBEsol": -5.08}, {"member": "Ti_Mg, S = 1", "note": "the PAW file's error in its metal's a is large", "HSE06": -1.51, "DD-PBE0": -1.38, "r²SCAN": -1.69, "PBEsol": -2.14}], "agreement": {"margin": 1.0, "all methods": {"on_each_member's_sign": {"agree": 7, "disagree": 0}, "on_each_pair's_order": {"agree": 13, "disagree": 4, "too_close_to_tell": 4}}, "DD-PBE0 against HSE06": {"on_each_member's_sign": {"agree": 7, "disagree": 0}, "on_each_pair's_order": {"agree": 17, "disagree": 0, "too_close_to_tell": 4}, "mean_difference": 0.369, "mean_absolute_difference_as_percent_of_the_mean_size": 4.1, "mean_absolute_difference_in_changes_between_members_as_percent_of_their_mean_size": 2.8}, "r²SCAN against HSE06": {"on_each_member's_sign": {"agree": 7, "disagree": 0}, "on_each_pair's_order": {"agree": 17, "disagree": 0, "too_close_to_tell": 4}, "mean_difference": 0.239, "mean_absolute_difference_as_percent_of_the_mean_size": 3.9, "mean_absolute_difference_in_changes_between_members_as_percent_of_their_mean_size": 4.8}, "PBEsol against HSE06": {"on_each_member's_sign": {"agree": 7, "disagree": 0}, "on_each_pair's_order": {"agree": 13, "disagree": 2, "too_close_to_tell": 6}, "mean_difference": -0.869, "mean_absolute_difference_as_percent_of_the_mean_size": 19.5, "mean_absolute_difference_in_changes_between_members_as_percent_of_their_mean_size": 18.8}}}, {"quantity": "the principal hyperfine coupling of ¹⁷O, for the shell and along the axis where it's largest in HSE06, in MHz", "methods_and_checks": ["These are calculated by DFT in VASP, in HSE06, a dielectric-dependent PBE0, r²SCAN and PBEsol, all at HSE06's static structure, with no spin–orbit coupling. Even in the hybrids, a small isotropic part can be off by tens of per cent or more for that reason, as each record's tests on radicals show. Each cell has one k-point. For the same spin density a coupling goes as 1/S. Against measured couplings, HSE06's median error in size was 7% for nuclei other than transition-metal guests' own, which passed our check, and 39% for those, which missed it: d³ and d⁵ ions were too small, and the d⁷ and d⁸ ions of Co, Ni and Cu too large."], "members": [{"member": "B_Mg, S = 1/2", "HSE06": -127.0, "DD-PBE0": -129.0, "r²SCAN": -132.0, "PBEsol": -123.0}, {"member": "F_O, S = 1/2", "HSE06": -60.1, "DD-PBE0": -60.1, "r²SCAN": -64.8, "PBEsol": -68.5}, {"member": "Li_Mg, S = 1/2", "HSE06": -78.6, "DD-PBE0": -76.3, "r²SCAN": -85.1, "PBEsol": -85.6}, {"member": "N_O, S = 1/2", "note": "never the lowest charge", "HSE06": -111.0, "DD-PBE0": -109.0, "r²SCAN": -116.0, "PBEsol": -118.0}, {"member": "Na_Mg, S = 1/2", "HSE06": -78.4, "DD-PBE0": -76.3, "r²SCAN": -84.5, "PBEsol": -84.0}, {"member": "Sc_Mg, S = 1/2", "HSE06": -47.8, "DD-PBE0": -48.6, "r²SCAN": -50.2, "PBEsol": -48.2}, {"member": "Ti_Mg, S = 1", "note": "the PAW file's error in its metal's a is large", "HSE06": -31.8, "DD-PBE0": -31.9, "r²SCAN": -35.5, "PBEsol": -32.4}], "agreement": {"margin": 1.0, "all methods": {"on_each_member's_sign": {"agree": 7, "disagree": 0}, "on_each_pair's_order": {"agree": 20, "disagree": 0, "too_close_to_tell": 1}}, "DD-PBE0 against HSE06": {"on_each_member's_sign": {"agree": 7, "disagree": 0}, "on_each_pair's_order": {"agree": 20, "disagree": 0, "too_close_to_tell": 1}, "mean_difference": 0.5, "mean_absolute_difference_as_percent_of_the_mean_size": 1.7, "mean_absolute_difference_in_changes_between_members_as_percent_of_their_mean_size": 4.8}, "r²SCAN against HSE06": {"on_each_member's_sign": {"agree": 7, "disagree": 0}, "on_each_pair's_order": {"agree": 20, "disagree": 0, "too_close_to_tell": 1}, "mean_difference": -4.77, "mean_absolute_difference_as_percent_of_the_mean_size": 6.2, "mean_absolute_difference_in_changes_between_members_as_percent_of_their_mean_size": 4.0}, "PBEsol against HSE06": {"on_each_member's_sign": {"agree": 7, "disagree": 0}, "on_each_pair's_order": {"agree": 20, "disagree": 0, "too_close_to_tell": 1}, "mean_difference": -3.57, "mean_absolute_difference_as_percent_of_the_mean_size": 6.2, "mean_absolute_difference_in_changes_between_members_as_percent_of_their_mean_size": 13.2}}}]}